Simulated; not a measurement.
{"formula": "RaHI", "space_group": "P4/nmm", "property": "effective masses", "method": {"name": "r²SCAN+rVV10 without spin–orbit coupling or phonons, as the bare bands' conductivity masses, averaged over each edge's carriers at 300 K", "program": "The DFT code and BoltzTraP2 26.3.1", "known_error": "In our tests against HSE06 with spin–orbit coupling, r²SCAN's mean masses were 8% off for the electrons of 12 semiconductors and 13% off for the holes of nine, which were mostly too light."}, "notes": ["A carrier's mass is the harmonic mean over directions.", "The distance to the next band is the least at one k-point, among the states within 0.1 eV of the edge.", "Spin–orbit coupling on its heavy atoms can change the masses markedly.", "The remaining notes are on the crystal's structure and ground state.", "Nearly all the compounds of Ra from which the hull is built are copies of like elements' compounds, so a missing competing phase is likelier than usual.", "The gap in r²SCAN+rVV10 is typically 20 to 30% too narrow, by our tests.", "With spin–orbit coupling a gap in r²SCAN+rVV10 is usually too narrow, so it needn't be nearer the real one than the gap without."], "structure": {"origin_choice": 2, "cell": {"a": 4.867, "c": 7.799}, "sites": [["Ra", "2c", 0.25, 0.25, 0.1763], ["H", "2a", 0.75, 0.25, 0], ["I", "2c", 0.25, 0.25, 0.6586]], "relaxed_in": "r²SCAN+rVV10", "starting_structure": "a guess, made by putting other elements into another crystal's structure, with its cell estimated from like compounds, by learned potentials and a fit to DFT's volumes"}, "values": {"electron_mass_mₑ": 0.46, "electron_masses_by_direction_mₑ": {"in the ab plane": 0.39, "along c": 0.75}, "electron_density_of_states_mass_mₑ": 0.48, "effective_density_of_conduction_states_at_300_K_per_cm3": 8.3e+18, "conduction_bottom_at": "Z", "distance_to_the_next_conduction_band_eV": 0.91, "hole_mass_mₑ": 0.86, "hole_masses_by_direction_mₑ": {"in the ab plane": 1.4, "along c": 0.5}, "hole_density_of_states_mass_mₑ": 0.89, "effective_density_of_valence_states_at_300_K_per_cm3": 2.1e+19, "valence_top_at": "Z", "distance_to_the_next_valence_band_eV": 0.91}, "ground_state": {"method": "r²SCAN+rVV10", "program": "dft", "energy_above_hull_meV_per_atom": 0, "magnetic_order": "none"}, "run_times": {"this_property": ["r²SCAN+rVV10 single point with band energies, 3 runs (6 atoms, 75 k-points): from 14 s (bands at 30 k-points) to 29 s (bands at 40 k-points) on 4 vCPUs (Intel Xeon), summing to 63 s.", "r²SCAN+rVV10 single point with band energies, 3 runs (6 atoms, 75 k-points): from 8 s to 19 s (both of those: bands at 320 k-points) on 16 vCPUs, summing to 37 s.", "BoltzTraP2, band interpolation and Boltzmann transport (6 atoms, 3 bands, 272 irreducible k-points): 10 s on 4 vCPUs (AMD EPYC).", "Together these used 15 vCPU-minutes."]}}